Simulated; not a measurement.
{"series": "Ordered monolayers: R = octadecyl; bare WC(0001), ending in W; 4.55 molecules per nm²", "what_changes": "the head", "about": "These values are gathered from the members' own records, and the series may have further members that aren't given here. A pair of members is compared in the methods that have both. The methods disagree on it if two put it in opposite orders, each by more than any stated margin, and it's otherwise too close to tell if one is within that margin. Signs are counted likewise. A percentage is null where the mean size is within the margin. Agreement between methods doesn't show that they're right.", "quantities": [{"quantity": "the energy of the equation, per molecule, in eV", "methods_and_checks": ["Plane-wave PAW DFT in VASP 6.6.1, at 0 K with no vibrations. rev-vdW-DF2 relaxed the structures, and r²SCAN+rVV10, optB88-vdW and BEEF-vdW are single points on those. These calculations missed our marks against measured monolayers, as their changes of work function are off by 69 to 87%, mostly too negative, and their energies are unchecked. A second, harder search of 55 random layers found a packing over 0.1 eV lower for 3 of them, by up to 0.3 eV (16%). It moved their changes of work function, which depend strongly on the packing, by about 0.14 eV (12%) on average, and by up to 1.6 eV."], "members": [{"member": "R–COOH → RCOO* + ½ H₂", "note": "A carboxylate has bent over, and binds through its carbon too, with two single C–O bonds. Its dipole is unlike the upright form's.", "rev-vdW-DF2": -3.5, "r²SCAN+rVV10": -3.54, "optB88-vdW": -4.12, "BEEF-vdW": -2.46}, {"member": "R–NH₂ → RNH₂*", "rev-vdW-DF2": -2.58, "r²SCAN+rVV10": -2.66, "optB88-vdW": -3.18, "BEEF-vdW": -1.84}, {"member": "R–PO(OH)₂ → RPO₃H* + ½ H₂", "rev-vdW-DF2": -4.38, "r²SCAN+rVV10": -4.49, "optB88-vdW": -5.12, "BEEF-vdW": -3.47}, {"member": "R–SH → RS* + ½ H₂", "rev-vdW-DF2": -3.98, "r²SCAN+rVV10": -4.12, "optB88-vdW": -4.5, "BEEF-vdW": -3.11}], "agreement": {"margin": 0.1, "all methods": {"on_each_member's_sign": {"agree": 4, "disagree": 0}, "on_each_pair's_order": {"agree": 6, "disagree": 0}}, "r²SCAN+rVV10 against rev-vdW-DF2": {"on_each_member's_sign": {"agree": 4, "disagree": 0}, "on_each_pair's_order": {"agree": 6, "disagree": 0}, "mean_difference": -0.0925, "mean_absolute_difference_as_percent_of_the_mean_size": 2.6, "mean_absolute_difference_in_changes_between_members_as_percent_of_their_mean_size": 5.6}, "optB88-vdW against rev-vdW-DF2": {"on_each_member's_sign": {"agree": 4, "disagree": 0}, "on_each_pair's_order": {"agree": 6, "disagree": 0}, "mean_difference": -0.62, "mean_absolute_difference_as_percent_of_the_mean_size": 17.2, "mean_absolute_difference_in_changes_between_members_as_percent_of_their_mean_size": 11.6}, "BEEF-vdW against rev-vdW-DF2": {"on_each_member's_sign": {"agree": 4, "disagree": 0}, "on_each_pair's_order": {"agree": 6, "disagree": 0}, "mean_difference": 0.89, "mean_absolute_difference_as_percent_of_the_mean_size": 24.7, "mean_absolute_difference_in_changes_between_members_as_percent_of_their_mean_size": 16.0}}}, {"quantity": "the change of work function, in eV", "methods_and_checks": ["Plane-wave PAW DFT in VASP 6.6.1, at 0 K with no vibrations. rev-vdW-DF2 relaxed the structures, and r²SCAN+rVV10, optB88-vdW and BEEF-vdW are single points on those. These calculations missed our marks against measured monolayers, as their changes of work function are off by 69 to 87%, mostly too negative, and their energies are unchecked. A second, harder search of 55 random layers found a packing over 0.1 eV lower for 3 of them, by up to 0.3 eV (16%). It moved their changes of work function, which depend strongly on the packing, by about 0.14 eV (12%) on average, and by up to 1.6 eV."], "members": [{"member": "R–COOH → RCOO* + ½ H₂", "note": "A carboxylate has bent over, and binds through its carbon too, with two single C–O bonds. Its dipole is unlike the upright form's.", "rev-vdW-DF2": -0.61, "r²SCAN+rVV10": -0.73, "optB88-vdW": -0.52, "BEEF-vdW": -0.49}, {"member": "R–NH₂ → RNH₂*", "rev-vdW-DF2": -2.82, "r²SCAN+rVV10": -2.98, "optB88-vdW": -2.82, "BEEF-vdW": -2.78}, {"member": "R–PO(OH)₂ → RPO₃H* + ½ H₂", "rev-vdW-DF2": -2.9, "r²SCAN+rVV10": -3.05, "optB88-vdW": -2.86, "BEEF-vdW": -2.79}, {"member": "R–SH → RS* + ½ H₂", "rev-vdW-DF2": -2.27, "r²SCAN+rVV10": -2.55, "optB88-vdW": -2.23, "BEEF-vdW": -2.22}], "agreement": {"margin": 0.3, "all methods": {"on_each_member's_sign": {"agree": 4, "disagree": 0}, "on_each_pair's_order": {"agree": 5, "disagree": 0, "too_close_to_tell": 1}}, "r²SCAN+rVV10 against rev-vdW-DF2": {"on_each_member's_sign": {"agree": 4, "disagree": 0}, "on_each_pair's_order": {"agree": 5, "disagree": 0, "too_close_to_tell": 1}, "mean_difference": -0.177, "mean_absolute_difference_as_percent_of_the_mean_size": 8.3, "mean_absolute_difference_in_changes_between_members_as_percent_of_their_mean_size": 6.6}, "optB88-vdW against rev-vdW-DF2": {"on_each_member's_sign": {"agree": 4, "disagree": 0}, "on_each_pair's_order": {"agree": 5, "disagree": 0, "too_close_to_tell": 1}, "mean_difference": 0.0425, "mean_absolute_difference_as_percent_of_the_mean_size": 2.0, "mean_absolute_difference_in_changes_between_members_as_percent_of_their_mean_size": 3.6}, "BEEF-vdW against rev-vdW-DF2": {"on_each_member's_sign": {"agree": 4, "disagree": 0}, "on_each_pair's_order": {"agree": 5, "disagree": 0, "too_close_to_tell": 1}, "mean_difference": 0.08, "mean_absolute_difference_as_percent_of_the_mean_size": 3.7, "mean_absolute_difference_in_changes_between_members_as_percent_of_their_mean_size": 4.0}}}]}